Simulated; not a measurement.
{"material": "amorphous Si₈₃Y₁₂La₅ oxynitride with 28% N", "family": "silicate, aluminate and oxynitride glasses", "design": {"Al": 0, "Mg": 0, "Sr": 0, "La": 5, "Y": 12, "Sc": 0, "Ta": 0, "Ti": 0, "nitrogen": 28}, "nominal_atomic_percent": {"Si": 30.97, "Y": 4.48, "La": 1.87, "O": 45.13, "N": 17.55}, "method": "One small cell of this glass, which a learned potential quenched from the melt. r²SCAN in the DFT code relaxed the atoms without spin, in a cell whose volume the potential had set, and HSE06 was run on the result. A gap lies between a cell's highest filled and lowest empty levels at Γ, so tail and defect states count. The formation energy is from the elements' crystals and O₂ and N₂ molecules, with no correction. The quench is many orders of magnitude faster than any real melt's, and the glass has no hydrogen or pores, so a deposited film may be denser or lighter. This composition may crystallise, unmix or lose nitrogen when it is really melted.", "check_against_measurements": "None of these values has been checked against measurements.", "atoms_in_the_cell": {"La": 1, "N": 14, "O": 35, "Si": 25, "Y": 3}, "shows_crystalline_order": false, "formation_energy_ev_per_atom": -2.402, "r2scan_gap_ev": 3.65, "hse06_gap_ev": 4.661, "relaxation": {"converged": true, "steps": 7, "energy_change_ev": -0.124, "largest_force_left_ev_per_angstrom": 0.059}, "structure_from_the_learned_potential": {"cubic_cell_side_angstrom": 10.138, "positions_angstrom": {"La": [[4.258, 5.286, 2.045]], "N": [[5.08, 7.967, 4.327], [3.609, 6.246, 6.349], [7.018, 2.496, 1.174], [9.29, 0.222, 3.109], [6.872, 1.549, 6.845], [4.27, 7.808, 1.597], [7.735, 9.448, 5.259], [6.253, 7.298, 6.773], [8.216, 6.431, 5.048], [8.13, 5.083, 0.436], [0.948, 3.772, 0.044], [0.259, 5.611, 1.805], [2.593, 8.521, 5.212], [1.081, 8.453, 1.614]], "O": [[5.396, 4.263, 0.247], [7.29, 3.404, 8.714], [6.861, 1.345, 3.649], [0.134, 7.399, 3.727], [10.071, 4.695, 4.283], [4.476, 7.635, 8.901], [2.694, 4.489, 8.154], [5.692, 5.467, 4.751], [10.087, 9.112, 9.334], [0.271, 2.851, 2.436], [1.358, 8.229, 7.443], [3.699, 0.211, 3.735], [0.917, 0.906, 0.561], [8.848, 7.896, 7.22], [7.537, 4.096, 6.174], [7.462, 3.997, 3.54], [2.796, 6.173, 0.067], [3.183, 3.483, 5.749], [6.901, 7.251, 9.595], [0.914, 6.326, 5.939], [6.448, 6.612, 2.099], [9.529, 0.202, 7.106], [6.337, 9.446, 8.266], [6.724, 9.162, 2.575], [2.636, 9.088, 9.861], [4.667, 10.084, 6.242], [1.299, 1.403, 4.213], [2.863, 2.371, 1.402], [9.037, 1.905, 5.201], [0.371, 5.887, 9.191], [2.34, 4.373, 3.118], [8.712, 7.565, 1.372], [5.068, 3.078, 2.868], [5.191, 3.995, 7.261], [4.774, 1.366, 8.6]], "Si": [[0.753, 4.447, 2.929], [4.066, 9.285, 4.921], [9.895, 6.224, 4.842], [5.993, 7.862, 8.391], [5.571, 8.015, 2.64], [1.119, 9.42, 0.264], [8.288, 0.75, 6.158], [5.594, 0.541, 7.479], [6.655, 3.245, 7.234], [5.088, 6.764, 5.595], [7.74, 7.839, 6.013], [0.007, 7.284, 2.056], [9.833, 5.006, 0.297], [1.291, 2.401, 0.988], [3.682, 4.529, 6.838], [10.027, 8.893, 7.746], [7.687, 10.045, 3.579], [7.008, 3.816, 0.119], [2.168, 7.333, 6.292], [3.528, 7.76, 0.097], [9.88, 1.589, 3.83], [6.692, 2.726, 2.809], [7.265, 4.975, 4.846], [1.83, 5.101, 9.34], [7.514, 6.657, 0.816]], "Y": [[4.829, 2.033, 0.456], [1.458, 9.405, 3.559], [3.268, 2.38, 3.995]]}}, "structure_relaxed_by_dft": {"cubic_cell_side_angstrom": 10.138, "positions_angstrom": {"La": [[4.229, 5.262, 1.995]], "N": [[5.084, 7.947, 4.321], [3.607, 6.262, 6.365], [7.023, 2.475, 1.204], [9.283, 0.227, 3.104], [6.87, 1.544, 6.834], [4.28, 7.835, 1.566], [7.746, 9.452, 5.242], [6.248, 7.307, 6.772], [8.208, 6.431, 5.061], [8.121, 5.06, 0.431], [0.95, 3.768, 0.051], [0.273, 5.616, 1.798], [2.59, 8.525, 5.174], [1.06, 8.432, 1.575]], "O": [[5.399, 4.235, 0.242], [7.294, 3.338, 8.746], [6.839, 1.345, 3.671], [0.112, 7.406, 3.707], [10.061, 4.712, 4.27], [4.451, 7.639, 8.871], [2.704, 4.511, 8.183], [5.684, 5.434, 4.806], [10.075, 9.168, 9.302], [0.279, 2.87, 2.431], [1.366, 8.241, 7.43], [3.725, 0.208, 3.723], [0.954, 0.891, 0.633], [8.855, 7.909, 7.206], [7.532, 4.099, 6.215], [7.449, 4.002, 3.574], [2.783, 6.191, 0.08], [3.213, 3.497, 5.792], [6.872, 7.237, 9.602], [0.92, 6.348, 5.904], [6.428, 6.588, 2.105], [9.551, 0.21, 7.055], [6.336, 9.438, 8.282], [6.708, 9.163, 2.565], [2.619, 9.095, 9.828], [4.704, 10.052, 6.225], [1.309, 1.415, 4.183], [2.88, 2.396, 1.416], [9.038, 1.916, 5.18], [0.377, 5.883, 9.204], [2.344, 4.387, 3.161], [8.693, 7.544, 1.352], [5.065, 3.101, 2.887], [5.204, 4.014, 7.315], [4.791, 1.358, 8.581]], "Si": [[0.764, 4.456, 2.925], [4.07, 9.284, 4.908], [9.886, 6.236, 4.827], [5.978, 7.858, 8.391], [5.568, 8.0, 2.632], [1.103, 9.421, 0.247], [8.29, 0.768, 6.139], [5.606, 0.524, 7.467], [6.656, 3.235, 7.266], [5.089, 6.761, 5.599], [7.734, 7.856, 6.012], [10.13, 7.283, 2.045], [9.83, 5.0, 0.301], [1.311, 2.406, 1.019], [3.702, 4.545, 6.872], [10.036, 8.91, 7.714], [7.673, 10.052, 3.564], [7.006, 3.779, 0.137], [2.17, 7.351, 6.267], [3.524, 7.775, 0.075], [9.889, 1.576, 3.83], [6.678, 2.733, 2.832], [7.261, 4.966, 4.886], [1.827, 5.106, 9.36], [7.49, 6.627, 0.818]], "Y": [[4.834, 1.959, 0.46], [1.48, 9.43, 3.51], [3.287, 2.398, 4.039]]}}, "run_times": ["a learned potential's quench at 7 K/ps in LAMMPS, 4 melts to a run, 4 runs (397 to 402 atoms): 4,838 to 4,909 s each on 4 vCPUs (AMD EPYC).", "a learned potential's quench of 6 small cells in LAMMPS (80 atoms): 292 s on 4 vCPUs (AMD EPYC).", "r²SCAN relaxation, 6 runs (78 to 81 atoms): 20 to 56 s each on 16 vCPUs (AMD EPYC, Intel Xeon).", "r²SCAN single point, 6 runs (78 to 81 atoms): 5 to 23 s each on 16 vCPUs (AMD EPYC, Intel Xeon).", "HSE06 single point, 6 runs (78 to 81 atoms): 11 to 23 s each on 16 vCPUs (AMD EPYC, Intel Xeon)."]}